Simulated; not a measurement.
{"material": "Pm-3m KMgH₃(100) on Pnma LaYO₃(100)", "family": "junctions of semiconductors and insulators", "design": {"substrate": "LaYO3", "film": "KMgH3", "fit": 1}, "method": "One abrupt interface between two stoichiometric slabs in vacuum, at 0 K, with the film strained to the substrate. Indices are on the axes of each space group's standard setting. Each crystal was relaxed beforehand in r²SCAN+rVV10 in VASP. The learned potential PET-MAD ranked its faces and endings, and with D3 chose the arrangement, and but for magnetic metals and some other magnets set the film's thinning and inner displacements and each slab's far face, which DFT holds as they are. r²SCAN+rVV10 in our DFT code (PAW, 480 eV, dipole correction) relaxed up to 6 Å on each side of the interface, and the same atoms of each slab alone, for up to three pairs of endings. The values are those of the pair with the highest work of separation less the cost of its two cuts, which is the potential's less what the bare slabs gain in DFT. A further search with PET-MAD and D3 then tried KMgH₃(100) with further neutral cuts. Its best pair of endings was relaxed in the same way, with its next if that was within 0.5 J/m², unless the potential put them over 1.5 J/m² behind the first search's best. They're ranked against single points of the first search's leading pair on that build, whose relaxed bare substrate they use where they share it. In that ranking the cuts' costs are from the bare slabs' DFT energies. Any lead of under 0.4 J/m² then counts as a tie, as does one against a further pair that rests on the cost of a slab whose two faces are unlike. Band edges are those of the unstrained bulk crystals in HSE06, plus any spin–orbit shift, lined up by the atoms' potentials in each slab's middle, and followed to the interface along any field there. The spin–orbit shifts of LaYO₃ are from r²SCAN in VASP.", "check_against_measurements": {"summary": "The valence offsets were compared with published measurements on 103 pairs, whatever face was measured, and the conduction offsets on 40, many of them derived from measured gaps. They were 0.91 and 0.93 eV off (root mean square). Half of the valence offsets were within 0.38 eV, but 19 missed by over 1 eV, and the worst by 3.9 eV. Sorted afterwards, those with a face that is said to be made neutral by a partly filled plane, or with a warning of a field, did no better than predicting no change, and those with a gap of over 6 eV were about 1.2 eV off. The work and the dipole are unchecked. About a fifth of the library was added after this comparison: most of its magnets, ordered alloys and semimetals, every crystal of over 24 atoms, and those with Pr, Nd or a noble gas.", "properties": {"valence offset": {"bar": "missed, with a mean error in a change of 0.92 eV, against a bar of 0.35 and 1.76 for predicting no change", "least_change_taken_as_resolved": "0.95 eV"}, "conduction offset": {"bar": "missed, with a mean error in a change of 0.70 eV, against a bar of 0.35 and 1.42 for predicting no change", "least_change_taken_as_resolved": "0.95 eV"}}}, "warnings": ["Nothing tests how far the two crystals would react in time, or whether this interface could be grown. Other faces, endings or oxygen contents can give very different values."], "caution": "Some of these results are doubtful; see the notes after them.", "substrate": {"formula": "LaYO3", "space_group": "Pnma", "lattice_lengths_A": [6.075, 8.487, 5.868], "face": "(100)", "cells_in_the_ending": 1, "outer_planes_before_relaxing": "O₂, LaO at 0.8 Å, Y₂ at 1.2 Å, LaO at 1.5 Å", "on_the_relaxed_bare_face": "each element's outermost atom lies at a depth of 0.0 Å for O, 0.6 Å for La and 0.8 Å for Y", "hse06_gap_eV": 6.29, "r2scan_rvv10_gap_without_spin_orbit_coupling_eV": 5.0, "spin_orbit_coupling_included": true, "bare_ionisation_energy_eV": 6.48, "bare_electron_affinity_eV": 0.19}, "film": {"formula": "KMgH3", "space_group": "Pm-3m", "lattice_lengths_A": [3.974, 3.974, 3.974], "face": "(100)", "cells_in_the_ending": 2, "outer_planes_before_relaxing": "Mg₂H₄, K₂H₂ at 2.0 Å", "on_the_relaxed_bare_face": "each element's outermost atom lies at a depth of 0.0 Å for H, 0.1 Å for Mg and 1.9 Å for K", "note": "The lattice lengths are the unstrained crystal's, and the bare levels the strained film's.", "hse06_gap_eV": 3.62, "r2scan_rvv10_gap_without_spin_orbit_coupling_eV": 3.22, "spin_orbit_coupling_included": false, "bare_ionisation_energy_eV": 5.32, "bare_electron_affinity_eV": 1.71}, "fit": "6 cells of KMgH₃(100) on 2 of LaYO₃(100), with [011] along [001], in 99.6 Å² and 270 atoms; the film is strained by +4.4% and +0.7% in the plane and −1.1% along its normal", "values": {"valence_offset_eV": 1.18, "conduction_offset_eV": -1.49, "work_of_separation_J_per_m2": 1.27, "shortest_distance_across_A": 1.96, "interface_dipole_eV": 0.03, "alignment": "straddling (type I), with the lower conduction edge in KMgH₃ and the higher valence edge in KMgH₃"}, "standard_errors": {}, "definitions": {"valence_offset_eV": "The film's valence edge less the substrate's.", "conduction_offset_eV": "The film's conduction edge less the substrate's.", "work_of_separation_J_per_m2": "The energy to part the interface into two relaxed slabs, with the film still strained.", "shortest_distance_across_A": "The shortest distance between an atom of the substrate and one of the film.", "interface_dipole_eV": "How far joining raises the film's levels against the substrate's, from where a common vacuum level puts them."}, "search": ["the learned potential PET-MAD, with D3's dispersion, relaxed 32 placings in its first search and 32 more in its further one, and has a work of separation of 1.37 J/m² for the reported placing", "LaYO₃ ends, before relaxing and in one cell of its face, in O₂, LaO at 0.8 Å, Y₂ at 1.2 Å, LaO at 1.5 Å", "KMgH₃ ends, before relaxing and in 2 cells of its face, in Mg₂H₄, K₂H₂ at 2.0 Å"], "other_endings": ["in the same functional, on the earlier build, with KMgH₃ ending in KH, Mg₂H₄ at 2.0 Å, which ranks 1.01 J/m² behind: valence offset +0.98 eV, conduction offset −1.70 eV, dipole −1.15 eV and work of separation 0.48 J/m², with a bare ionisation energy of 4.38 eV for KMgH₃ and K–O nearest across (its joined cell's furthest atom, of O, moved 0.58 Å)", "in the potential alone with KMgH₃ ending in K₂H₂, Mg₂H₄ at 2.0 Å, from a further search, which ranks 0.85 J/m² behind there; it didn't go on to DFT"], "bonding": "shortest distance across 1.96 Å (Mg–O, the film's atom first); contacts within 1.17 times their covalent radii and 0.7 Å of both atoms' shortest: Mg–O 6.0 per nm² at 1.96–2.17 Å, H–Y 4.0 per nm² at 2.12–2.45 Å, H–La 5.0 per nm² at 2.34–2.70 Å", "structure": {"cell_A": [[5.868, 0.0, 0.0], [0.0, 16.974, 0.0], [0.0, 0.0, 50.4]], "symbols": "O O O La Y Y La O O O O O O La Y Y La O O O O O O La Y Y La O O O O O O La Y Y La O O O O O O La Y Y La O O O O O O La Y Y La O O O O O O La Y Y La O O O O O O La Y Y La O O O O O O La Y Y La O O O O O O La Y Y La O O O O O O La Y Y La O O O O O O La Y Y La O O O K H K H Mg H H Mg H H K H K H Mg H H Mg H H K H K H Mg H H Mg H H K H K H Mg H H Mg H H K H K H Mg H H Mg H H K H K H Mg H H Mg H H K H K H Mg H H Mg H H K H K H Mg H H Mg H H K H K H Mg H H Mg H H K H K H Mg H H Mg H H K H K H Mg H H Mg H H K H K H Mg H H Mg H H K H K H Mg H H Mg H H K H K H Mg H H Mg H H K H K H Mg H H Mg H H", "substrate_atoms": 120, "positions_from_the_learned_potential_A": [[5.12, 4.11, 7.05], [5.12, 0.13, 7.05], [2.28, 2.12, 7.51], [5.82, 6.36, 7.7], [3.1, 0.1, 7.91], [3.1, 4.14, 7.91], [0.06, 2.12, 8.0], [3.57, 6.36, 8.12], [1.27, 4.88, 9.07], [1.27, 7.86, 9.07], [4.01, 3.69, 9.78], [4.01, 0.55, 9.78], [0.77, 2.12, 10.46], [2.8, 6.37, 10.54], [0.03, 0.01, 10.86], [0.03, 4.23, 10.86], [3.02, 2.12, 11.22], [5.15, 6.37, 11.16], [1.81, 4.83, 12.07], [1.81, 7.9, 12.07], [4.74, 3.66, 12.75], [4.74, 0.59, 12.75], [2.17, 2.12, 13.56], [0.09, 6.37, 13.62], [2.93, 0.0, 13.93], [2.93, 4.24, 13.93], [5.77, 2.12, 14.23], [3.7, 6.37, 14.29], [1.13, 4.83, 15.1], [1.13, 7.9, 15.1], [4.06, 3.66, 15.79], [4.06, 0.59, 15.79], [0.76, 2.12, 16.6], [2.84, 6.37, 16.66], [0.0, 0.0, 16.96], [0.0, 4.24, 16.96], [3.03, 2.12, 17.27], [5.1, 6.37, 17.33], [1.81, 4.83, 18.14], [1.81, 7.9, 18.14], [4.74, 3.66, 18.82], [4.74, 0.59, 18.82], [2.22, 2.1, 19.76], [0.09, 6.35, 19.73], [2.96, 16.95, 20.0], [2.95, 4.26, 19.97], [5.75, 2.16, 20.34], [3.68, 6.38, 20.24], [1.21, 4.82, 21.25], [1.11, 7.93, 21.16], [4.23, 3.7, 21.77], [4.24, 0.63, 21.78], [0.69, 2.14, 22.69], [2.92, 6.4, 22.59], [0.1, 16.94, 23.05], [0.13, 4.33, 23.14], [2.96, 2.18, 23.04], [5.11, 6.32, 23.09], [2.22, 4.65, 24.13], [1.77, 7.71, 24.23], [5.12, 12.59, 7.05], [5.12, 8.62, 7.05], [2.28, 10.61, 7.51], [5.82, 14.85, 7.7], [3.1, 8.58, 7.91], [3.1, 12.63, 7.91], [0.06, 10.61, 8.0], [3.57, 14.85, 8.12], [1.27, 13.36, 9.07], [1.27, 16.34, 9.07], [4.01, 12.18, 9.78], [4.01, 9.03, 9.78], [0.77, 10.61, 10.46], [2.8, 14.85, 10.54], [0.03, 8.5, 10.86], [0.03, 12.72, 10.86], [3.02, 10.61, 11.22], [5.15, 14.85, 11.16], [1.81, 13.32, 12.07], [1.81, 16.39, 12.07], [4.74, 12.14, 12.75], [4.74, 9.07, 12.75], [2.17, 10.61, 13.56], [0.09, 14.85, 13.62], [2.93, 8.49, 13.93], [2.93, 12.73, 13.93], [5.77, 10.61, 14.23], [3.7, 14.85, 14.29], [1.13, 13.32, 15.1], [1.13, 16.39, 15.1], [4.06, 12.14, 15.79], [4.06, 9.07, 15.79], [0.76, 10.61, 16.6], [2.84, 14.85, 16.66], [0.0, 8.49, 16.96], [0.0, 12.73, 16.96], [3.03, 10.61, 17.27], [5.1, 14.85, 17.33], [1.81, 13.32, 18.14], [1.81, 16.39, 18.14], [4.74, 12.14, 18.82], [4.74, 9.07, 18.82], [2.17, 10.62, 19.66], [0.09, 14.82, 19.69], [2.93, 8.51, 19.97], [2.93, 12.72, 20.01], [5.75, 10.6, 20.35], [3.71, 14.83, 20.47], [1.06, 13.29, 21.17], [1.16, 16.28, 21.25], [4.12, 12.08, 21.81], [4.02, 8.99, 21.89], [0.67, 10.56, 22.69], [2.84, 14.82, 22.79], [0.04, 8.37, 23.05], [0.01, 12.75, 23.08], [2.93, 10.62, 23.25], [5.05, 14.91, 23.62], [2.03, 12.87, 23.88], [2.18, 16.87, 23.83], [4.65, 1.1, 43.28], [1.71, 12.42, 43.35], [1.72, 15.25, 43.28], [4.64, 15.25, 43.35], [1.72, 12.42, 41.4], [3.18, 13.83, 41.37], [3.18, 16.67, 41.38], [4.65, 15.25, 41.4], [0.25, 16.67, 41.37], [0.25, 13.84, 41.38], [4.65, 1.11, 39.43], [1.72, 12.43, 39.43], [1.71, 15.25, 39.43], [4.65, 15.26, 39.43], [1.72, 12.43, 37.48], [3.18, 13.84, 37.48], [3.18, 16.67, 37.48], [4.65, 15.25, 37.48], [0.25, 16.67, 37.48], [0.25, 13.84, 37.48], [4.65, 1.11, 35.51], [1.72, 12.43, 35.51], [1.72, 15.25, 35.51], [4.65, 15.25, 35.51], [1.72, 12.43, 33.55], [3.18, 13.84, 33.55], [3.18, 16.67, 33.55], [4.65, 15.25, 33.55], [0.25, 16.67, 33.55], [0.25, 13.84, 33.55], [4.65, 1.11, 31.58], [1.72, 12.43, 31.58], [1.72, 15.25, 31.58], [4.65, 15.25, 31.58], [1.79, 12.41, 29.68], [3.27, 13.85, 29.71], [3.22, 16.69, 29.65], [4.73, 15.28, 29.68], [0.3, 16.67, 29.72], [0.33, 13.83, 29.73], [4.68, 1.05, 27.65], [1.89, 12.49, 27.8], [1.83, 15.17, 27.9], [4.92, 15.27, 27.78], [1.95, 12.66, 25.84], [3.42, 13.87, 26.05], [3.42, 16.41, 26.18], [4.83, 15.11, 25.72], [0.09, 16.89, 25.49], [0.45, 13.91, 25.98], [4.65, 12.42, 43.28], [1.71, 6.76, 43.35], [1.72, 9.59, 43.28], [4.64, 9.59, 43.35], [1.72, 6.76, 41.4], [3.18, 8.18, 41.37], [3.18, 11.01, 41.38], [4.65, 9.59, 41.4], [0.25, 11.01, 41.37], [0.25, 8.18, 41.38], [4.65, 12.42, 39.43], [1.72, 6.77, 39.43], [1.71, 9.59, 39.43], [4.65, 9.6, 39.43], [1.72, 6.77, 37.48], [3.18, 8.18, 37.48], [3.18, 11.01, 37.48], [4.65, 9.6, 37.48], [0.25, 11.01, 37.48], [0.25, 8.18, 37.48], [4.65, 12.43, 35.51], [1.72, 6.77, 35.51], [1.72, 9.6, 35.51], [4.65, 9.6, 35.51], [1.72, 6.77, 33.55], [3.18, 8.18, 33.55], [3.18, 11.01, 33.55], [4.65, 9.6, 33.55], [0.25, 11.01, 33.55], [0.25, 8.18, 33.55], [4.65, 12.43, 31.58], [1.72, 6.77, 31.58], [1.72, 9.6, 31.58], [4.65, 9.6, 31.58], [1.64, 6.77, 29.54], [3.17, 8.19, 29.55], [3.25, 11.0, 29.65], [4.69, 9.62, 29.63], [0.3, 11.0, 29.64], [0.22, 8.2, 29.63], [4.8, 12.58, 27.88], [1.39, 6.93, 27.52], [1.81, 9.62, 27.64], [4.73, 9.69, 27.61], [1.54, 6.23, 25.49], [3.04, 10.96, 25.82], [4.61, 11.73, 24.44], [4.86, 10.44, 25.78], [0.61, 11.19, 26.05], [4.54, 9.05, 24.68], [4.65, 6.76, 43.28], [1.71, 1.1, 43.35], [1.72, 3.93, 43.28], [4.64, 3.93, 43.35], [1.72, 1.1, 41.4], [3.18, 2.52, 41.37], [3.18, 5.35, 41.38], [4.65, 3.93, 41.4], [0.25, 5.35, 41.37], [0.25, 2.52, 41.38], [4.65, 6.77, 39.43], [1.72, 1.11, 39.43], [1.71, 3.94, 39.43], [4.65, 3.94, 39.43], [1.72, 1.11, 37.48], [3.18, 2.52, 37.48], [3.18, 5.35, 37.48], [4.65, 3.94, 37.48], [0.25, 5.35, 37.48], [0.25, 2.52, 37.48], [4.65, 6.77, 35.51], [1.72, 1.11, 35.51], [1.72, 3.94, 35.51], [4.65, 3.94, 35.51], [1.72, 1.11, 33.55], [3.18, 2.52, 33.55], [3.18, 5.35, 33.55], [4.65, 3.94, 33.55], [0.25, 5.35, 33.55], [0.25, 2.52, 33.55], [4.65, 6.77, 31.58], [1.72, 1.11, 31.58], [1.72, 3.94, 31.58], [4.65, 3.94, 31.58], [1.71, 1.07, 29.64], [3.09, 2.51, 29.61], [3.07, 5.35, 29.51], [4.53, 3.9, 29.56], [0.14, 5.34, 29.53], [0.17, 2.5, 29.59], [4.6, 6.84, 27.63], [1.62, 0.95, 27.65], [1.41, 3.77, 27.65], [4.44, 3.72, 27.53], [1.98, 0.45, 25.71], [2.67, 2.24, 25.55], [2.95, 5.52, 26.44], [3.73, 4.17, 25.57], [5.74, 5.23, 25.59], [4.73, 3.09, 24.5]], "relaxed_positions_A": [[5.12, 4.11, 7.05], [5.12, 0.13, 7.05], [2.28, 2.12, 7.51], [5.82, 6.36, 7.7], [3.1, 0.1, 7.91], [3.1, 4.14, 7.91], [0.06, 2.12, 8.0], [3.57, 6.36, 8.12], [1.27, 4.88, 9.07], [1.27, 7.86, 9.07], [4.01, 3.69, 9.78], [4.01, 0.55, 9.78], [0.77, 2.12, 10.46], [2.8, 6.37, 10.54], [0.03, 0.01, 10.86], [0.03, 4.23, 10.86], [3.02, 2.12, 11.22], [5.15, 6.37, 11.16], [1.81, 4.83, 12.07], [1.81, 7.9, 12.07], [4.74, 3.66, 12.75], [4.74, 0.59, 12.75], [2.17, 2.12, 13.56], [0.09, 6.37, 13.62], [2.93, 0.0, 13.93], [2.93, 4.24, 13.93], [5.77, 2.12, 14.23], [3.7, 6.37, 14.29], [1.13, 4.83, 15.1], [1.13, 7.9, 15.1], [4.06, 3.66, 15.79], [4.06, 0.59, 15.79], [0.76, 2.12, 16.6], [2.84, 6.37, 16.66], [0.0, 0.0, 16.96], [0.0, 4.24, 16.96], [3.03, 2.12, 17.27], [5.1, 6.37, 17.33], [1.81, 4.83, 18.14], [1.81, 7.9, 18.14], [4.74, 3.66, 18.82], [4.74, 0.59, 18.82], [2.23, 2.1, 19.76], [0.08, 6.35, 19.74], [2.96, 16.95, 20.01], [2.96, 4.25, 19.96], [5.75, 2.16, 20.34], [3.67, 6.38, 20.22], [1.21, 4.8, 21.23], [1.11, 7.94, 21.15], [4.23, 3.71, 21.76], [4.24, 0.62, 21.78], [0.69, 2.14, 22.7], [2.93, 6.4, 22.58], [0.1, 16.94, 23.04], [0.13, 4.32, 23.14], [2.96, 2.18, 23.04], [5.13, 6.32, 23.07], [2.22, 4.66, 24.13], [1.77, 7.71, 24.23], [5.12, 12.59, 7.05], [5.12, 8.62, 7.05], [2.28, 10.61, 7.51], [5.82, 14.85, 7.7], [3.1, 8.58, 7.91], [3.1, 12.63, 7.91], [0.06, 10.61, 8.0], [3.57, 14.85, 8.12], [1.27, 13.36, 9.07], [1.27, 16.34, 9.07], [4.01, 12.18, 9.78], [4.01, 9.03, 9.78], [0.77, 10.61, 10.46], [2.8, 14.85, 10.54], [0.03, 8.5, 10.86], [0.03, 12.72, 10.86], [3.02, 10.61, 11.22], [5.15, 14.85, 11.16], [1.81, 13.32, 12.07], [1.81, 16.39, 12.07], [4.74, 12.14, 12.75], [4.74, 9.07, 12.75], [2.17, 10.61, 13.56], [0.09, 14.85, 13.62], [2.93, 8.49, 13.93], [2.93, 12.73, 13.93], [5.77, 10.61, 14.23], [3.7, 14.85, 14.29], [1.13, 13.32, 15.1], [1.13, 16.39, 15.1], [4.06, 12.14, 15.79], [4.06, 9.07, 15.79], [0.76, 10.61, 16.6], [2.84, 14.85, 16.66], [0.0, 8.49, 16.96], [0.0, 12.73, 16.96], [3.03, 10.61, 17.27], [5.1, 14.85, 17.33], [1.81, 13.32, 18.14], [1.81, 16.39, 18.14], [4.74, 12.14, 18.82], [4.74, 9.07, 18.82], [2.18, 10.62, 19.67], [0.09, 14.82, 19.69], [2.93, 8.51, 19.97], [2.93, 12.72, 20.01], [5.76, 10.6, 20.35], [3.71, 14.83, 20.45], [1.06, 13.27, 21.17], [1.15, 16.31, 21.23], [4.13, 12.09, 21.8], [4.03, 8.96, 21.89], [0.66, 10.56, 22.69], [2.85, 14.82, 22.78], [0.04, 8.37, 23.05], [0.01, 12.74, 23.09], [2.92, 10.61, 23.25], [5.05, 14.9, 23.63], [2.04, 12.88, 23.89], [2.18, 16.85, 23.83], [4.64, 1.1, 43.32], [1.71, 12.42, 43.4], [1.71, 15.25, 43.32], [4.64, 15.24, 43.4], [1.71, 12.42, 41.44], [3.18, 13.83, 41.42], [3.18, 16.66, 41.42], [4.65, 15.25, 41.44], [0.24, 16.66, 41.42], [0.24, 13.84, 41.42], [4.65, 1.1, 39.48], [1.71, 12.42, 39.47], [1.71, 15.25, 39.47], [4.65, 15.25, 39.47], [1.71, 12.42, 37.52], [3.18, 13.84, 37.52], [3.18, 16.67, 37.52], [4.65, 15.25, 37.52], [0.25, 16.67, 37.52], [0.25, 13.84, 37.52], [4.65, 1.11, 35.56], [1.71, 12.42, 35.56], [1.71, 15.25, 35.56], [4.65, 15.25, 35.56], [1.71, 12.42, 33.59], [3.18, 13.84, 33.59], [3.18, 16.67, 33.59], [4.65, 15.25, 33.59], [0.25, 16.67, 33.59], [0.25, 13.84, 33.59], [4.65, 1.11, 31.63], [1.71, 12.42, 31.63], [1.71, 15.25, 31.63], [4.65, 15.25, 31.63], [1.79, 12.41, 29.71], [3.27, 13.85, 29.74], [3.23, 16.69, 29.68], [4.73, 15.29, 29.71], [0.29, 16.67, 29.76], [0.33, 13.84, 29.76], [4.67, 1.05, 27.67], [1.89, 12.48, 27.82], [1.85, 15.17, 27.91], [4.92, 15.28, 27.8], [1.97, 12.66, 25.85], [3.44, 13.86, 26.07], [3.43, 16.41, 26.19], [4.84, 15.11, 25.72], [0.08, 16.9, 25.5], [0.46, 13.93, 26.0], [4.64, 12.42, 43.32], [1.71, 6.76, 43.4], [1.71, 9.59, 43.32], [4.64, 9.59, 43.4], [1.71, 6.76, 41.44], [3.18, 8.17, 41.42], [3.18, 11.01, 41.42], [4.65, 9.59, 41.44], [0.24, 11.0, 41.42], [0.24, 8.18, 41.42], [4.65, 12.42, 39.48], [1.71, 6.77, 39.47], [1.71, 9.59, 39.47], [4.65, 9.59, 39.47], [1.71, 6.76, 37.52], [3.18, 8.18, 37.52], [3.18, 11.01, 37.52], [4.65, 9.59, 37.52], [0.25, 11.01, 37.52], [0.25, 8.18, 37.52], [4.65, 12.42, 35.56], [1.71, 6.76, 35.56], [1.71, 9.59, 35.56], [4.65, 9.59, 35.56], [1.71, 6.76, 33.59], [3.18, 8.18, 33.59], [3.18, 11.01, 33.59], [4.65, 9.59, 33.59], [0.25, 11.01, 33.59], [0.25, 8.18, 33.59], [4.65, 12.42, 31.63], [1.71, 6.76, 31.63], [1.71, 9.59, 31.63], [4.65, 9.59, 31.63], [1.63, 6.78, 29.56], [3.16, 8.18, 29.57], [3.25, 11.0, 29.69], [4.68, 9.62, 29.66], [0.31, 11.0, 29.67], [0.21, 8.19, 29.67], [4.81, 12.59, 27.89], [1.37, 6.95, 27.52], [1.8, 9.63, 27.66], [4.73, 9.68, 27.63], [1.54, 6.22, 25.48], [3.02, 10.94, 25.84], [4.6, 11.71, 24.45], [4.85, 10.44, 25.81], [0.61, 11.19, 26.04], [4.55, 9.03, 24.71], [4.64, 6.76, 43.32], [1.71, 1.1, 43.4], [1.71, 3.93, 43.32], [4.64, 3.93, 43.4], [1.71, 1.1, 41.44], [3.18, 2.52, 41.42], [3.18, 5.35, 41.42], [4.65, 3.93, 41.44], [0.24, 5.35, 41.42], [0.24, 2.52, 41.42], [4.65, 6.76, 39.48], [1.71, 1.11, 39.47], [1.71, 3.93, 39.47], [4.65, 3.94, 39.47], [1.71, 1.11, 37.52], [3.18, 2.52, 37.52], [3.18, 5.35, 37.52], [4.65, 3.94, 37.52], [0.25, 5.35, 37.52], [0.25, 2.52, 37.52], [4.65, 6.76, 35.56], [1.71, 1.11, 35.56], [1.71, 3.94, 35.56], [4.65, 3.94, 35.56], [1.71, 1.11, 33.59], [3.18, 2.52, 33.59], [3.18, 5.35, 33.59], [4.65, 3.94, 33.59], [0.25, 5.35, 33.59], [0.25, 2.52, 33.59], [4.65, 6.76, 31.63], [1.71, 1.11, 31.63], [1.71, 3.94, 31.63], [4.65, 3.94, 31.63], [1.7, 1.07, 29.67], [3.08, 2.51, 29.64], [3.06, 5.34, 29.53], [4.52, 3.91, 29.58], [0.13, 5.35, 29.55], [0.17, 2.5, 29.62], [4.59, 6.86, 27.62], [1.61, 0.94, 27.66], [1.4, 3.77, 27.67], [4.43, 3.72, 27.55], [1.98, 0.43, 25.71], [2.64, 2.25, 25.57], [2.95, 5.52, 26.47], [3.74, 4.17, 25.58], [5.71, 5.24, 25.59], [4.72, 3.09, 24.49]], "largest_force_eV_per_A": 0.043}, "notes_on_the_results": {"warnings": ["The joined cell has rearranged, moving an atom of H in KMgH₃ by 2.8 Å, and another search could end elsewhere.", "The crystals have begun to react or mix, and the values include that. These atoms have lost at least half of their shortest bonds to their own crystal, and are bonded to the other: 3 H of KMgH₃ (from Mg to Y).", "The comparison with measurements was made on an earlier build than this pair's runs, and wasn't repeated on theirs.", "The comparison with measurements had no search of the whole zone, and took every spin–orbit shift from r²SCAN, so it doesn't test how the edges of LaYO₃ are found here."]}, "run_times": ["structure search with the learned potential PET-MAD and D3 (270 atoms): 634 s on 16 vCPUs (AMD EPYC).", "r²SCAN+rVV10 potentials and edges of a bulk crystal in our DFT code, 2 runs (5 to 20 atoms): 7 to 8 s each on 16 vCPUs (AMD EPYC).", "HSE06 band edges of a bulk crystal in our DFT code (20 atoms): 29 s on 60 vCPUs (AMD EPYC).", "HSE06 band edges of a bulk crystal in our DFT code (5 atoms): 4 s on 16 vCPUs (Intel Xeon).", "r²SCAN+rVV10 relaxation of a slab in our DFT code, 3 runs (120 to 270 atoms): 105 to 2,158 s each on 16 vCPUs (Intel Xeon).", "r²SCAN+rVV10 single point of a slab in our DFT code, 3 runs (120 to 270 atoms): 89 to 480 s each on 16 vCPUs (Intel Xeon).", "structure search with the learned potential PET-MAD and D3 (270 atoms): 784 s on 16 vCPUs (AMD EPYC).", "r²SCAN+rVV10 single point of a slab in our DFT code, 3 runs (120 to 270 atoms): 248 to 731 s each on 16 vCPUs (Intel Xeon).", "r²SCAN+rVV10 single point of a slab in our DFT code, 2 runs (150 atoms): 108 to 163 s each on 8 vCPUs (Intel Xeon).", "potentials and band edges of a bulk crystal in our DFT code, in r²SCAN+rVV10, 2 runs (5 to 20 atoms): 3 to 9 s each on 16 vCPUs (AMD EPYC).", "r²SCAN+rVV10 relaxation of a slab in our DFT code (270 atoms): 262 s on 32 vCPUs (AMD EPYC).", "r²SCAN+rVV10 relaxation of a slab in our DFT code (150 atoms): 140 s on 16 vCPUs (Intel Xeon).", "energies of bare slabs, with their faces cut and relaxed, in the learned potential PET-MAD with D3 (150 atoms): 43 s on 4 vCPUs (AMD EPYC).", "HSE06 band edges of LaYO₃, at listed points and over the zone, in our DFT code (20 atoms): 23 s on 16 vCPUs (AMD EPYC).", "HSE06 band edges of KMgH₃, at listed points and over the zone, in our DFT code (5 atoms): 9 s on 16 vCPUs (Intel Xeon)."]}